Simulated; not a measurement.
{"material": "P6/mmm HfB₂(10-11) on R-3 MgTiO₃(0001)", "family": "metals on semiconductors and insulators", "design": {"substrate": "MgTiO3", "film": "HfB2", "fit": 1}, "method": "One abrupt interface between two stoichiometric slabs in vacuum, at 0 K, with the film strained to the substrate. Indices are on the axes of each space group's standard setting. Each crystal was relaxed beforehand in r²SCAN+rVV10 in VASP. The learned potential PET-MAD ranked its faces and endings, and with D3 chose the arrangement, and but for magnetic metals and some other magnets set the film's thinning and inner displacements and each slab's far face, which DFT holds as they are. r²SCAN+rVV10 in our DFT code (PAW, 480 eV, dipole correction) relaxed up to 6 Å on each side of the interface, and the same atoms of each slab alone, for up to three pairs of endings. The values are those of the pair with the highest work of separation less the cost of its two cuts, which is the potential's less what the bare slabs gain in DFT. Band edges are those of the unstrained bulk crystals in HSE06, plus any spin–orbit shift from r²SCAN in VASP, lined up by the atoms' potentials in each slab's middle, and followed to the interface along any field there.", "check_against_measurements": {"summary": "The barriers were compared with published measurements on 249 pairs, whatever face was measured and with a pair's two barriers related by its measured gap, and were 0.45 eV off for electrons and 0.53 for holes (root mean square), with the largest misses on wide gaps. Their differences between two substrates under one metal beat predicting none, though for electrons only narrowly without the gaps of over 5 eV, but those between two metals on one substrate didn't: they were 0.44 eV off against 0.38, though 70% of those measured at 0.2 eV or more had the right sign. The works were compared with those of 62 pairs, mostly from liquid drops on ceramics or glass and then raised by 28% (the median by which the solid metals' calculated surface energies exceed their liquids' measured surface tensions), and were 0.76 J/m² too high on average, most of all on nitrides, SiC and diamond, and their differences were worse than predicting none (1.04 against 0.54 J/m²). The dipole is unchecked. Where two metals' barriers were calculated to differ by 0.65 eV or more, the measured difference was typically a third of that, so a ranking of metals is the calculation's, and may not hold in real contacts. The 25 electron barriers that were calculated at 0.6 eV or less, with 1.5 eV or more for holes, were 0.5 eV too low on average. About a fifth of the library was added after this comparison: most of its magnets, ordered alloys and semimetals, every crystal of over 24 atoms, and those with Pr, Nd or a noble gas. Eleven electron barriers with those metals, seven of them Cr's, were then 0.77 eV off, or 0.43 without Cr on BN, which was 2.2 eV too low. Three more were stopped unfinished.", "properties": {"electron barrier": {"bar": "missed, with an error in a change of substrate of 0.63 eV, against a bar of 0.40 and 1.31 for predicting no change", "least_change_taken_as_resolved": "0.65 eV"}, "hole barrier": {"bar": "missed, with an error in a change of substrate of 0.80 eV, against a bar of 0.40 and 1.71 for predicting no change", "least_change_taken_as_resolved": "0.8 eV"}}, "failed": {"a barrier's change between two metals on one substrate": "an error of 0.44 eV, against a bar of 0.40 and 0.38 for predicting no change", "work of separation": "an error in a change of 1.04 J/m², against a bar of 0.45 and 0.54 for predicting no change"}}, "known_limit": "Against measurements of liquid metals on crystals with a gap, this method's works of separation did worse than predicting no change. They are those of ideal, clean faces, and can be many times the measured ones, above all on diamond, SiC and nitrides. Our DFT code often warns that a k-mesh, which is shifted off Γ, lacks the crystal's symmetry. For 107 bulk crystals with that warning, the HSE06 gaps were within 0.1 eV of VASP's. Its effect on the slabs is untested.", "warnings": ["Nothing tests how far the two crystals would react in time, or whether this interface could be grown. Other faces, endings or oxygen contents can give very different values."], "caution": "Some of these results are doubtful; see the notes after them.", "substrate": {"formula": "MgTiO3", "space_group": "R-3", "lattice_lengths_A": [5.045, 5.045, 13.805], "face": "(0001)", "cells_in_the_ending": 1, "outer_planes_before_relaxing": "Mg, O₃ at 0.9 Å, Ti at 1.7 Å, Ti at 2.3 Å", "on_the_relaxed_bare_face": "each element's outermost atom lies at a depth of 0.0 Å for Mg, 0.4 Å for O and 1.2 Å for Ti", "hse06_gap_eV": 5.27, "r2scan_rvv10_gap_without_spin_orbit_coupling_eV": 4.02, "spin_orbit_coupling_included": false, "bare_ionisation_energy_eV": 7.35, "bare_electron_affinity_eV": 2.08}, "film": {"formula": "HfB2", "space_group": "P6/mmm", "lattice_lengths_A": [3.133, 3.133, 3.475], "face": "(10-11)", "cells_in_the_ending": 1, "outer_planes_before_relaxing": "B, Hf at 0.4 Å, B at 0.7 Å, B at 2.1 Å", "on_the_relaxed_bare_face": "each element's outermost atom lies at a depth of 0.0 Å for B and 0.2 Å for Hf", "note": "The lattice lengths are the unstrained crystal's, and the bare levels the strained film's.", "bare_work_function_eV": 4.32}, "fit": "5 cells of HfB₂(10-11) on 3 of MgTiO₃(0001), with [4-51-3] along [10-10], in 66.1 Å² and 210 atoms; the film is strained by −0.9% and −3.4% in the plane and +0.5% along its normal", "values": {"electron_barrier_eV": 1.05, "hole_barrier_eV": 4.21, "work_of_separation_J_per_m2": 1.33, "shortest_distance_across_A": 2.25, "interface_dipole_eV": 1.18}, "standard_errors": {}, "definitions": {"electron_barrier_eV": "The substrate's conduction edge less the Fermi level.", "hole_barrier_eV": "The Fermi level less the substrate's valence edge.", "work_of_separation_J_per_m2": "The energy to part the interface into two relaxed slabs, with the film still strained.", "shortest_distance_across_A": "The shortest distance between an atom of the substrate and one of the film.", "interface_dipole_eV": "How far joining raises the film's levels against the substrate's, from where a common vacuum level puts them."}, "search": ["the learned potential PET-MAD, with D3's dispersion, relaxed 32 placings, and has a work of separation of 1.83 J/m² for this one", "MgTiO₃ ends, before relaxing and in one cell of its face, in Mg, O₃ at 0.9 Å, Ti at 1.7 Å, Ti at 2.3 Å", "HfB₂ ends, before relaxing and in one cell of its face, in B, Hf at 0.4 Å, B at 0.7 Å, B at 2.1 Å"], "other_endings": [], "bonding": "shortest distance across 2.25 Å (B–Mg, the film's atom first); contacts within 1.17 times their covalent radii and 0.7 Å of both atoms' shortest: B–Mg 7.6 per nm² at 2.25–2.62 Å, Hf–O 6.0 per nm² at 2.25–2.60 Å", "structure": {"cell_A": [[0.0, 8.738, 0.0], [-7.567, -4.369, 0.0], [0.0, 0.0, 43.2]], "symbols": "Mg O O O Ti Ti O O O Mg Mg O O O Ti Ti O O O Mg Mg O O O Ti Ti O O O Mg Mg O O O Ti Ti O O O Mg Mg O O O Ti Ti O O O Mg Mg O O O Ti Ti O O O Mg Mg O O O Ti Ti O O O Mg Mg O O O Ti Ti O O O Mg Mg O O O Ti Ti O O O Mg Mg O O O Ti Ti O O O Mg Mg O O O Ti Ti O O O Mg Mg O O O Ti Ti O O O Mg B Hf B B Hf B B Hf B B Hf B B Hf B B Hf B B Hf B B Hf B B Hf B B Hf B B Hf B B Hf B B Hf B B Hf B B Hf B B Hf B B Hf B B Hf B B Hf B B Hf B B Hf B B Hf B B Hf B B Hf B B Hf B B Hf B B Hf B B Hf B B Hf B B Hf B", "substrate_atoms": 120, "positions_from_the_learned_potential_A": [[-5.05, -0.0, 6.6], [-3.41, 2.73, 6.93], [-0.98, 1.59, 6.93], [-3.18, 0.05, 6.93], [-5.05, 2.91, 7.76], [-2.53, 1.46, 8.26], [-4.2, 1.59, 9.13], [-6.61, 2.84, 9.13], [-4.32, 4.31, 9.13], [-2.52, 4.37, 10.08], [-5.04, 2.91, 10.62], [-0.84, 1.29, 11.55], [-3.51, 0.08, 11.55], [-3.22, 2.99, 11.55], [-2.52, 1.46, 12.35], [-2.52, 4.37, 12.96], [-1.68, 0.17, 13.76], [-4.06, 1.37, 13.76], [-1.83, 2.83, 13.76], [-5.04, 2.91, 14.66], [-2.52, 1.46, 15.25], [-5.89, 4.2, 16.15], [-3.51, 3.0, 16.15], [-5.74, 1.54, 16.15], [-5.04, 0.0, 16.95], [-5.04, 2.91, 17.56], [-6.73, 3.08, 18.37], [-4.06, 4.28, 18.37], [-4.35, 1.37, 18.37], [-2.51, 1.45, 19.2], [-5.05, -0.01, 19.8], [-3.35, 2.89, 20.91], [-1.0, 1.55, 20.74], [-3.21, 0.09, 20.67], [-5.11, 2.84, 21.65], [-2.58, 1.38, 22.08], [-4.24, 1.57, 22.82], [-6.54, 2.7, 23.11], [-4.43, 4.56, 23.31], [-2.5, 4.21, 23.33], [-0.0, -0.0, 6.6], [-5.94, -1.64, 6.93], [-3.5, 5.96, 6.93], [-5.71, 4.42, 6.93], [-0.0, 2.91, 7.76], [-5.05, -2.91, 8.26], [-6.72, -2.78, 9.13], [-1.57, 2.84, 9.13], [-6.85, -0.06, 9.13], [-5.05, 0.0, 10.08], [-0.0, 2.91, 10.62], [-3.36, 5.66, 11.55], [-6.03, 4.45, 11.55], [-5.74, -1.37, 11.55], [-5.04, 5.82, 12.35], [-5.04, -0.0, 12.96], [-4.2, 4.53, 13.76], [-6.58, -3.0, 13.76], [-4.35, -1.54, 13.76], [-0.0, 2.91, 14.66], [-5.04, 5.82, 15.25], [-0.84, 4.2, 16.15], [-6.03, -1.37, 16.15], [-0.7, 1.54, 16.15], [-7.57, 4.37, 16.95], [-0.0, 2.91, 17.56], [-1.68, 3.08, 18.37], [-6.58, -0.08, 18.37], [-6.87, -2.99, 18.37], [-5.05, -2.91, 19.22], [-7.56, 4.37, 19.81], [-5.95, -1.57, 20.74], [-3.53, 5.89, 20.73], [-5.75, 4.41, 20.83], [-0.01, 2.82, 21.64], [-5.03, -2.88, 22.1], [-6.71, -2.78, 22.82], [-1.55, 2.5, 23.16], [-7.12, -0.04, 23.25], [-5.15, 0.02, 23.57], [-2.53, 4.37, 6.6], [-0.89, 7.1, 6.93], [-6.02, 1.59, 6.93], [-0.66, 4.42, 6.93], [-2.53, -1.46, 7.76], [-0.0, 5.82, 8.26], [-1.67, 5.96, 9.13], [-4.09, -1.53, 9.13], [-1.8, -0.06, 9.13], [-0.0, 0.0, 10.08], [-2.52, -1.46, 10.62], [-5.89, 1.29, 11.55], [-0.98, 4.45, 11.55], [-0.7, 7.36, 11.55], [-7.57, 1.46, 12.35], [-0.0, 8.74, 12.96], [-6.73, 0.17, 13.76], [-1.54, 5.74, 13.76], [-6.87, 2.83, 13.76], [-2.52, 7.28, 14.66], [-7.57, 1.46, 15.25], [-3.36, -0.17, 16.15], [-0.98, 7.37, 16.15], [-3.22, 5.91, 16.15], [-2.52, 4.37, 16.95], [-2.52, 7.28, 17.56], [-4.2, -1.29, 18.37], [-1.54, -0.08, 18.37], [-1.83, 5.74, 18.37], [-0.0, 5.83, 19.25], [-2.53, 4.37, 19.81], [-0.8, 7.15, 20.8], [-6.04, 1.51, 20.79], [-0.72, 4.42, 20.85], [-2.55, -1.45, 21.57], [-0.1, 5.79, 22.16], [-1.77, 5.94, 22.81], [-4.12, -1.44, 22.8], [-1.91, -0.13, 22.94], [-0.04, 8.69, 23.41], [-4.16, 1.49, 36.6], [-6.5, 1.1, 36.33], [-4.38, -0.13, 36.1], [-3.4, -0.7, 34.56], [-4.29, 1.56, 34.18], [-6.69, 1.2, 33.88], [-5.74, 0.65, 32.42], [-3.61, -0.58, 32.07], [-4.51, 1.69, 31.72], [-3.55, 1.14, 30.28], [-5.98, 0.79, 29.93], [-3.84, -0.44, 29.58], [-5.92, 2.5, 28.11], [-3.78, 1.27, 27.82], [-6.2, 0.92, 27.42], [-5.2, 0.35, 25.96], [-6.13, 2.62, 25.52], [-3.92, 1.35, 25.44], [-5.67, -1.13, 36.6], [-0.45, 2.84, 36.33], [-5.89, -2.75, 36.1], [-4.91, 5.42, 34.56], [-5.8, -1.06, 34.18], [-0.64, 2.95, 33.88], [-7.25, -1.97, 32.42], [-5.12, 5.54, 32.07], [-6.03, -0.93, 31.72], [-5.07, -1.48, 30.28], [-7.49, -1.83, 29.93], [-5.35, -3.07, 29.58], [-7.43, -0.12, 28.12], [-5.29, -1.35, 27.82], [-0.14, 2.67, 27.42], [-6.72, -2.26, 25.97], [-0.03, 4.37, 25.53], [-5.42, -1.29, 25.5], [-7.19, -3.76, 36.6], [-1.96, 0.22, 36.33], [-7.41, 3.36, 36.1], [-6.42, 2.8, 34.56], [-7.31, -3.68, 34.18], [-2.15, 0.33, 33.88], [-1.2, -0.22, 32.42], [-6.63, 2.92, 32.07], [-7.54, -3.55, 31.72], [-6.58, 4.63, 30.28], [-1.44, -0.08, 29.93], [-6.87, 3.05, 29.58], [-1.38, 1.63, 28.12], [-6.81, 4.76, 27.82], [-1.65, 0.05, 27.43], [-0.67, 8.21, 25.96], [-1.57, 1.78, 25.52], [-6.97, -3.87, 25.49], [-2.65, 4.11, 36.6], [-4.99, 3.72, 36.33], [-2.87, 2.49, 36.1], [-1.88, 1.92, 34.56], [-2.77, 4.18, 34.18], [-5.18, 3.82, 33.88], [-4.22, 3.27, 32.42], [-2.09, 2.04, 32.07], [-3.0, 4.31, 31.72], [-2.04, 3.76, 30.28], [-4.46, 3.41, 29.93], [-2.33, 2.18, 29.58], [-4.41, 5.12, 28.11], [-2.27, 3.89, 27.83], [-4.69, 3.53, 27.41], [-3.7, 2.95, 25.96], [-4.6, 5.2, 25.49], [-2.4, 3.99, 25.53], [-1.13, 6.73, 36.6], [-3.48, 6.34, 36.33], [-1.35, 5.11, 36.1], [-0.37, 4.54, 34.56], [-1.26, 6.8, 34.18], [-3.66, 6.44, 33.88], [-2.71, 5.89, 32.42], [-0.58, 4.67, 32.07], [-1.49, 6.93, 31.72], [-0.53, 6.38, 30.28], [-2.95, 6.03, 29.93], [-0.81, 4.8, 29.58], [-2.89, -0.99, 28.13], [-0.76, 6.52, 27.82], [-3.17, 6.15, 27.43], [-2.18, 5.6, 25.97], [-3.06, -0.89, 25.63], [-0.91, 6.6, 25.46]], "relaxed_positions_A": [[-5.05, -0.0, 6.6], [-3.41, 2.73, 6.93], [-0.98, 1.59, 6.93], [-3.18, 0.05, 6.93], [-5.05, 2.91, 7.76], [-2.53, 1.46, 8.26], [-4.2, 1.59, 9.13], [-6.61, 2.84, 9.13], [-4.32, 4.31, 9.13], [-2.52, 4.37, 10.08], [-5.04, 2.91, 10.62], [-0.84, 1.29, 11.55], [-3.51, 0.08, 11.55], [-3.22, 2.99, 11.55], [-2.52, 1.46, 12.35], [-2.52, 4.37, 12.96], [-1.68, 0.17, 13.76], [-4.06, 1.37, 13.76], [-1.83, 2.83, 13.76], [-5.04, 2.91, 14.66], [-2.52, 1.46, 15.25], [-5.89, 4.2, 16.15], [-3.51, 3.0, 16.15], [-5.74, 1.54, 16.15], [-5.04, 0.0, 16.95], [-5.04, 2.91, 17.56], [-6.73, 3.08, 18.37], [-4.06, 4.28, 18.37], [-4.35, 1.37, 18.37], [-2.52, 1.46, 19.24], [-5.05, -0.02, 19.84], [-3.36, 2.84, 20.87], [-0.99, 1.55, 20.73], [-3.2, 0.08, 20.66], [-5.12, 2.82, 21.64], [-2.58, 1.37, 22.08], [-4.24, 1.57, 22.83], [-6.54, 2.72, 23.07], [-4.42, 4.58, 23.34], [-2.51, 4.2, 23.37], [-0.0, -0.0, 6.6], [-5.94, -1.64, 6.93], [-3.5, 5.96, 6.93], [-5.71, 4.42, 6.93], [-0.0, 2.91, 7.76], [-5.05, -2.91, 8.26], [-6.72, -2.78, 9.13], [-1.57, 2.84, 9.13], [-6.85, -0.06, 9.13], [-5.05, 0.0, 10.08], [-0.0, 2.91, 10.62], [-3.36, 5.66, 11.55], [-6.03, 4.45, 11.55], [-5.74, -1.37, 11.55], [-5.04, 5.82, 12.35], [-5.04, 0.0, 12.96], [-4.2, 4.53, 13.76], [-6.58, -3.0, 13.76], [-4.35, -1.54, 13.76], [0.0, 2.91, 14.66], [-5.04, 5.82, 15.25], [-0.84, 4.2, 16.15], [-6.03, -1.37, 16.15], [-0.7, 1.54, 16.15], [-7.57, 4.37, 16.95], [0.0, 2.91, 17.56], [-1.68, 3.08, 18.37], [-6.58, -0.08, 18.37], [-6.87, -2.99, 18.37], [-5.05, -2.92, 19.26], [-7.56, 4.37, 19.85], [-5.95, -1.59, 20.73], [-3.53, 5.88, 20.72], [-5.74, 4.41, 20.82], [-0.01, 2.83, 21.67], [-5.03, -2.87, 22.1], [-6.69, -2.77, 22.84], [-1.55, 2.52, 23.12], [-7.09, -0.06, 23.23], [-5.13, 0.02, 23.61], [-2.53, 4.37, 6.6], [-0.89, 7.1, 6.93], [-6.02, 1.59, 6.93], [-0.66, 4.42, 6.93], [-2.53, -1.46, 7.76], [-0.0, 5.82, 8.26], [-1.67, 5.96, 9.13], [-4.09, -1.53, 9.13], [-1.8, -0.06, 9.13], [-0.0, 0.0, 10.08], [-2.52, -1.46, 10.62], [-5.89, 1.29, 11.55], [-0.98, 4.45, 11.55], [-0.7, 7.36, 11.55], [-7.57, 1.46, 12.35], [0.0, 8.74, 12.96], [-6.73, 0.17, 13.76], [-1.54, 5.74, 13.76], [-6.87, 2.83, 13.76], [-2.52, 7.28, 14.66], [-7.57, 1.46, 15.25], [-3.36, -0.17, 16.15], [-0.98, 7.37, 16.15], [-3.22, 5.91, 16.15], [-2.52, 4.37, 16.95], [-2.52, 7.28, 17.56], [-4.2, -1.29, 18.37], [-1.54, -0.08, 18.37], [-1.83, 5.74, 18.37], [-0.0, 5.82, 19.29], [-2.52, 4.37, 19.85], [-0.81, 7.13, 20.78], [-6.03, 1.5, 20.77], [-0.71, 4.42, 20.84], [-2.54, -1.46, 21.58], [-0.1, 5.79, 22.19], [-1.77, 5.91, 22.82], [-4.12, -1.42, 22.77], [-1.85, -0.13, 22.9], [0.0, 8.71, 23.44], [-4.18, 1.51, 36.71], [-6.53, 1.12, 36.44], [-4.41, -0.11, 36.21], [-3.42, -0.68, 34.67], [-4.31, 1.58, 34.29], [-6.71, 1.22, 33.99], [-5.76, 0.67, 32.53], [-3.63, -0.56, 32.18], [-4.54, 1.71, 31.83], [-3.58, 1.16, 30.39], [-6.0, 0.81, 30.03], [-3.86, -0.43, 29.68], [-5.93, 2.52, 28.2], [-3.8, 1.29, 27.91], [-6.22, 0.93, 27.5], [-5.21, 0.36, 26.06], [-6.15, 2.63, 25.63], [-3.93, 1.35, 25.52], [-5.7, -1.11, 36.71], [-0.47, 2.86, 36.44], [-5.92, -2.73, 36.21], [-4.94, 5.44, 34.67], [-5.82, -1.04, 34.29], [-0.66, 2.97, 33.99], [-7.27, -1.95, 32.53], [-5.14, 5.56, 32.18], [-6.05, -0.91, 31.83], [-5.09, -1.46, 30.39], [-7.51, -1.81, 30.03], [-5.37, -3.05, 29.68], [-7.45, -0.1, 28.21], [-5.31, -1.34, 27.91], [-0.15, 2.68, 27.49], [-6.72, -2.27, 26.08], [-0.06, 4.38, 25.58], [-5.42, -1.28, 25.57], [-7.21, -3.74, 36.71], [-1.99, 0.24, 36.44], [-7.43, 3.38, 36.21], [-6.45, 2.82, 34.67], [-7.34, -3.66, 34.29], [-2.17, 0.35, 33.99], [-1.22, -0.2, 32.53], [-6.66, 2.94, 32.18], [-7.56, -3.53, 31.83], [-6.61, 4.65, 30.39], [-1.46, -0.06, 30.03], [-6.88, 3.07, 29.68], [-1.39, 1.65, 28.21], [-6.82, 4.78, 27.9], [-1.67, 0.06, 27.51], [-0.68, 8.22, 26.07], [-1.6, 1.8, 25.59], [-6.98, -3.86, 25.56], [-2.67, 4.13, 36.71], [-5.01, 3.74, 36.44], [-2.89, 2.51, 36.21], [-1.91, 1.94, 34.67], [-2.8, 4.2, 34.29], [-5.2, 3.84, 33.99], [-4.25, 3.29, 32.53], [-2.12, 2.06, 32.18], [-3.02, 4.33, 31.83], [-2.06, 3.78, 30.39], [-4.49, 3.43, 30.03], [-2.35, 2.2, 29.68], [-4.42, 5.13, 28.21], [-2.28, 3.91, 27.91], [-4.7, 3.55, 27.48], [-3.7, 2.96, 26.07], [-4.63, 5.22, 25.49], [-2.4, 4.0, 25.6], [-1.16, 6.75, 36.71], [-3.5, 6.36, 36.44], [-1.38, 5.13, 36.21], [-0.4, 4.56, 34.67], [-1.28, 6.82, 34.29], [-3.69, 6.46, 33.99], [-2.73, 5.91, 32.53], [-0.6, 4.68, 32.18], [-1.51, 6.95, 31.83], [-0.55, 6.4, 30.39], [-2.97, 6.05, 30.03], [-0.83, 4.81, 29.68], [-2.9, -0.98, 28.22], [-0.78, 6.53, 27.92], [-3.19, 6.17, 27.51], [-2.18, 5.61, 26.08], [-3.08, -0.88, 25.73], [-0.92, 6.61, 25.54]], "largest_force_eV_per_A": 0.062}, "notes_on_the_results": {"warnings": ["Alone, the slab of MgTiO₃ has rearranged, moving an atom of Mg by 1.3 Å. Its bare levels are that slab's, and the work is measured against it."]}, "run_times": ["structure search with the learned potential PET-MAD and D3 (210 atoms): 358 s on 16 vCPUs (AMD EPYC).", "r²SCAN+rVV10 potentials and edges of a bulk crystal in our DFT code (10 atoms): 5 s on 16 vCPUs (AMD EPYC).", "HSE06 band edges of a bulk crystal in our DFT code (10 atoms): 7 s on 16 vCPUs (AMD EPYC).", "r²SCAN+rVV10 relaxation of a slab in our DFT code, 3 runs (90 to 210 atoms): 57 to 879 s each on 16 vCPUs (Intel Xeon).", "r²SCAN+rVV10 single point of a slab in our DFT code, 3 runs (90 to 210 atoms): 87 to 551 s each on 16 vCPUs (Intel Xeon)."]}